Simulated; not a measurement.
{"formula": "W2Rh3B5", "space_group": "Imm2", "property": "Bader charges", "method": {"name": "r²SCAN, with Bader's analysis of the density", "program": "our DFT code", "known_error": "In our tests on over 100 crystals, our DFT code's and VASP's mean charges of an element differed by 0.01 e in the median, and by about 0.3 e at most, in perchlorates, where our DFT code's match a calculation with all the electrons."}, "notes": ["Sites are numbered by element in the order of the structure's list, and are given only where an element's atoms differ by 0.05 e or more.", "A Bader charge is not an oxidation state: in a salt it's usually smaller, and in an alloy it also counts how the atoms share the space.", "Our own script averages the atoms' charges, and gives any maximum of the density on a bond between two like atoms of a non-metal or metalloid to those atoms.", "Electrons between the atoms, as in an electride, count as an atom's unless the density has a maximum there.", "The values leave out spin–orbit coupling."], "values": {"mean_charges_e": {"W": 1.15, "Rh": -0.35, "B": -0.25}, "charges_of_unlike_sites_e": {"Rh1": -0.52, "Rh2": -0.27, "B1": 0.07, "B2": -0.33, "B3": -0.32}, "mean_basin_volumes_Å3": {"W": 12.4, "Rh": 15.0, "B": 7.1}}, "structure": {"cell": {"a": 2.871, "b": 15.602, "c": 4.697}, "sites": [["W", "4d", 0, 0.3488, 0], ["Rh", "2a", 0, 0, 0.4957], ["Rh", "4d", 0, 0.0933, 0.9948], ["B", "2b", 0, 0.5, 0.3337], ["B", "4d", 0, 0.22, 0.1977], ["B", "4d", 0, 0.2213, 0.7996]], "relaxed_in": "r²SCAN", "starting_structure": "a guess, made by putting other elements into another crystal's structure, and relaxing or resizing it with learned potentials"}, "ground_state": {"method": "r²SCAN", "program": "our DFT code", "energy_above_hull_meV_per_atom": 61, "magnetic_order": "none"}, "run_times": {"this_property": ["Our DFT code, r²SCAN single point with Bader charges (10 atoms, 972 k-points): 39 s on 4 vCPUs (AMD EPYC)."]}}